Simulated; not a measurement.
{"formula": "SrYZn10", "space_group": "Pmmm", "property": "Bader charges", "method": {"name": "r²SCAN, with Bader's analysis of the density", "program": "our DFT code", "known_error": "In our tests on over 100 crystals, our DFT code's and VASP's mean charges of an element differed by 0.01 e in the median, and by about 0.3 e at most, in perchlorates, where our DFT code's match a calculation with all the electrons."}, "notes": ["Sites are numbered by element in the order of the structure's list, and are given only where an element's atoms differ by 0.05 e or more.", "A Bader charge is not an oxidation state: in a salt it's usually smaller, and in an alloy it also counts how the atoms share the space.", "Our own script averages the atoms' charges, and gives any maximum of the density on a bond between two like atoms of a non-metal or metalloid to those atoms.", "Electrons between the atoms, as in an electride, count as an atom's unless the density has a maximum there."], "values": {"mean_charges_e": {"Sr": 1.31, "Y": 1.64, "Zn": -0.3}, "charges_of_unlike_sites_e": {"Zn1": -0.3, "Zn2": -0.32, "Zn3": -0.26, "Zn4": -0.24, "Zn5": -0.33}, "mean_basin_volumes_Å3": {"Sr": 18.6, "Y": 16.8, "Zn": 17.3}}, "structure": {"cell": {"a": 4.165, "b": 5.376, "c": 9.285}, "sites": [["Sr", "1a", 0, 0, 0], ["Y", "1g", 0, 0.5, 0.5], ["Zn", "1d", 0.5, 0, 0.5], ["Zn", "1f", 0.5, 0.5, 0], ["Zn", "2q", 0, 0, 0.3381], ["Zn", "2r", 0, 0.5, 0.1719], ["Zn", "4v", 0.5, 0.2572, 0.2604]], "relaxed_in": "r²SCAN", "starting_structure": "a guess, made by putting other elements into a known structure and scaling its cell"}, "ground_state": {"method": "r²SCAN", "program": "our DFT code", "energy_above_hull_meV_per_atom": 12, "magnetic_order": "none"}, "run_times": {"this_property": ["Our DFT code, r²SCAN single point with Bader charges (12 atoms, 432 k-points): 13 s on 16 vCPUs (AMD EPYC)."]}}